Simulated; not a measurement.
{"series": "Adsorption of the hydrides of C, N, O and F on TiN(111), with a full layer of NH in the places of the next N", "what_changes": "the element", "about": "These values are gathered from the members' own records, and the series may have further members that aren't given here. A pair of members is compared in the methods that have both. The methods disagree on it if two put it in opposite orders, each by more than any stated margin, and it's otherwise too close to tell if one is within that margin. Signs are counted likewise. A percentage is null where the mean size is within the margin. Agreement between methods doesn't show that they're right.", "quantities": [{"quantity": "adsorption energy, in eV", "methods_and_checks": ["Plane-wave PAW DFT, with one adsorbate in a periodic slab's cell. A learned potential proposed the poses, r²SCAN+rVV10 relaxed the best, and the other functionals took its lowest structure, which they relaxed again on metals and left as it was elsewhere, so another form may be lower in them. Each value is for the lowest structure found in which the adsorbate stays whole, counted from the clean slab and the free adsorbate, and is negative for binding. A member that reacted in every start, or in effect in its lowest structure, is missing. Reactions weren't searched for and no barrier was calculated, so a member with no remark on a lower product may be only metastable too. Members can also differ in their cell, as each one's coverage shows, and unlike surfaces in their slab's thickness and in how fully they're ended."], "members": [{"member": "NH3", "note": "1.1 per nm²; hydrogen-bonded; its class is unchecked against measurements", "r²SCAN+rVV10": -0.23, "rev-vdW-DF2": -0.2, "vdW-DF2": -0.2}, {"member": "H2O", "note": "1.1 per nm²; hydrogen-bonded; its class is unchecked against measurements", "r²SCAN+rVV10": -0.33, "rev-vdW-DF2": -0.26, "vdW-DF2": -0.24}, {"member": "HF", "note": "1.1 per nm²; hydrogen-bonded; its class is unchecked against measurements", "r²SCAN+rVV10": -0.5, "rev-vdW-DF2": -0.42, "vdW-DF2": -0.33}], "agreement": {"margin": 0.05, "all methods": {"on_each_member's_sign": {"agree": 3, "disagree": 0}, "on_each_pair's_order": {"agree": 2, "disagree": 0, "too_close_to_tell": 1}}, "rev-vdW-DF2 against r²SCAN+rVV10": {"on_each_member's_sign": {"agree": 3, "disagree": 0}, "on_each_pair's_order": {"agree": 3, "disagree": 0}, "mean_difference": 0.06, "mean_absolute_difference_as_percent_of_the_mean_size": 17.0, "mean_absolute_difference_in_changes_between_members_as_percent_of_their_mean_size": 18.5}, "vdW-DF2 against r²SCAN+rVV10": {"on_each_member's_sign": {"agree": 3, "disagree": 0}, "on_each_pair's_order": {"agree": 2, "disagree": 0, "too_close_to_tell": 1}, "mean_difference": 0.0967, "mean_absolute_difference_as_percent_of_the_mean_size": 27.4, "mean_absolute_difference_in_changes_between_members_as_percent_of_their_mean_size": 51.9}}}]}